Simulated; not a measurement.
{"reaction": "ZrCl4 + Al(CH3)3 → Zr(CH3)Cl3 + Al(CH3)2Cl", "what": "Exchange of ligands in the gas: Cl on Zr changes places with CH3 on the Al of Al(CH3)3.", "about": "One reaction of two uncharged molecules in the gas. The first is a precursor for atomic layer or chemical vapour deposition, a fragment of one or the product of its earlier exchanges, and the other a co-reactant, etchant, by-product or radical that it may meet. Such reactions run where doses overlap, and are only analogues of those on a surface. The reaction was listed by rule, so the same pair may react faster in another way, and its molecules may never have been made. Each is taken as a monomer, though some, such as BH3 and many of Al's, dimerise. Formulas show which atoms are joined, and no multiple bonds.", "method": {"program": "PySCF 2.15.1, in Gaussian basis sets with density fitting. Elements beyond Kr have scalar-relativistic core potentials, and lighter ones no relativity.", "search": "The learned potential OrbMol-v2 searched each molecule's shapes, conformers and spins. It sought the path from random guesses with the bonds half made, and by drawing the free molecules together, and followed each saddle down on both sides. Isomers of one complex are taken to interconvert freely.", "structures": "The lowest few forms of each molecule and the lowest path's saddles were relaxed in ωB97X-D3(BJ), in def2-TZVP with def2-SVP on C and H. So were that path's intermediates, and the reactants' complex and the deepest one where the potential binds them by over 34 kJ/mol, in one whole spin. That functional also gave the harmonic vibrations (by finite differences), the dipoles, the Mayer bond orders and the Hirshfeld charges, whose free atoms are spherical, spin-restricted Hartree–Fock ones.", "energies": "Single points on those structures in def2-TZVPD, with no counterpoise correction. ωB97M-V is the main method, and each molecule has the spin that is lowest in it. Open shells are unrestricted, and so is a singlet saddle, pair's complex or molecule with a partly filled d shell, where ωB97X-D3(BJ) finds that lower. Those states were tested for stability only in that functional, from which the others start. The d⁰ molecules of Cr, Ru and Os were tested too, unless a doubt says otherwise, but are taken as open shells only where all four functionals prefer that by 8 kJ/mol or more, since exact exchange favours it. Other singlet molecules are restricted and untested. r²SCAN has no exact exchange, and usually puts barriers too low. Spin–orbit coupling is left out, but for the levels of free O, OH and halogen atoms, which are from separate first-order PBE0 runs in our DFT code.", "CCSD(T)": "On restricted Hartree–Fock orbitals with a frozen core, in def2-TZVPP, plus MP2's change on going to def2-QZVPP. It isn't extrapolated to a complete basis. Transition metals' outer s and p shells, and the d shells of Ga to Br and In to I, are correlated in these valence bases with no counterpoise correction, which overbinds their saddles and complexes (by up to 26 kJ/mol, or 39%, in a few tests in MP2).", "thermal_terms": "Ideal gases at 1 bar, of rigid rotors with unscaled harmonic vibrations, each in one conformer. The entropy of modes under about 100 cm⁻¹ is damped by Grimme's formula. All the methods share these terms.", "rates": "Transition-state theory from the free reactants over each saddle, with Eckart's tunnelling. That is in series with their meeting, as hard spheres 5 Å across, and with the products' parting, by detailed balance with such a meeting (or for a single product, with its falling apart at kT/h). They're forward rates, in the limit of high pressure, with any complex in a steady state. An error of 10 kJ/mol changes one eightfold at 300 °C. The shared entropies' error can be tenfold too, and isn't in the spread."}, "known_errors": ["Against measurements on small molecules, ωB97M-V missed three of our five marks. Its reaction enthalpies are off by 7 kJ/mol on average (8%) in 27 cases with no transition metal, which passed, and by 20 (24%) in 14 with one, which missed. Its 16 rates of abstraction are off threefold on average, which passed. Its 12 other rates are off twentyfold, and their changes between like cases by 106%, which missed. The worst are its only two of transition metals: Ti(NMe2)4 with NH3 is ten million times too slow, for no known reason, and Fe(CO)4 with H2, which changes spin, 20,000 times too fast. Its 20 activation energies are off by 7 kJ/mol (42%), which missed. In that order CCSD(T), which lacks that Ti case, is off by 6%, 16%, elevenfold, eightfold and 21%. Four more cases have no calculated rate. Nearly all the rates are of silanes and germanes, and none is of Mo, W, Ru, Rh or Ir, nor of an exchange between centres, a silylation, an addition to an oxo or a transfer of O.", "In 47 random cases with a rate, most of them small, a separate search from other random starts gave one over ten times higher in 1 (2%), by 300,000 times, and over ten times lower in 2.", "DFT refines only the potential's lowest saddle for a stage, unless that fails. "], "molecules": {"ZrCl4": {"spin": "singlet", "reacting_bonds": ["Zr–Cl 2.31 Å, order 1.12"], "charges_e": ["Zr +0.63"], "dipole_D": 0.01, "symmetry_number": 12}, "Al(CH3)3": {"spin": "singlet", "reacting_bonds": ["Al–C 1.96 Å, order 1.05"], "dipole_D": 0.01, "symmetry_number": 6}, "Zr(CH3)Cl3": {"spin": "singlet", "reacting_bonds": ["Zr–C 2.17 Å, order 1.09"], "charges_e": ["Zr +0.66"], "dipole_D": 1.37, "symmetry_number": 3}, "Al(CH3)2Cl": {"spin": "singlet", "reacting_bonds": ["Al–Cl 2.11 Å, order 1.14"], "charges_e": ["Al +0.58"], "dipole_D": 2.18, "symmetry_number": 2}}, "reaction_enthalpy_at_298_K_kJ_mol": {"ωB97M-V": 10.5, "PW6B95-D3(BJ)": 13.9, "PBE0-D3(BJ)": 13.1, "r²SCAN-D4": 13.8, "CCSD(T)": 13.3, "range": "3.4 kJ/mol, 26% of their mean size", "signs": "agree"}, "of_which_zero_point_kJ_mol": -1.0, "reaction_entropy_at_298_K_J_mol_K": 21.4, "ωB97M-V_reaction_free_energy_at_1_bar_kJ_mol": {"100 °C": 2.2, "200 °C": -0.4, "300 °C": -3.2, "400 °C": -6.0}, "paths": [{"whole_spin": "singlet", "tries": 128, "path": "The lowest that one search found. A lower one may exist.", "another_search": "Those tries were in two searches, and the other's path is 3.8 powers of ten slower at 300 °C in ωB97M-V.", "stages": [{"no_barrier": "On the potential the free products can fall together into the reactants' complex with no barrier. ωB97X-D3(BJ) single points at 23 places on that approach, from +2 to -138 kJ/mol over those molecules in their lowest spins, show none over 4 kJ/mol, though one between two of them wouldn't show, and that functional and basis tend to bind more than ωB97M-V does."}], "lowest_complexes_found": [{"what": "the reactants' complex", "enthalpy_over_the_free_reactants_at_298_K_kJ_mol": {"ωB97M-V": -71.4, "PW6B95-D3(BJ)": -79.5, "PBE0-D3(BJ)": -74.1, "r²SCAN-D4": -69.1, "range": "10.4 kJ/mol, 14% of their mean size", "signs": "agree"}, "entropy_at_298_K_J_mol_K": -183.5, "parting": ["Zr–Cl 2.61 Å, order 0.52", "Al–C 2.01 Å, order 0.79"], "forming": ["Zr–C 2.59 Å, order 0.39", "Al–Cl 2.25 Å, order 0.69"], "other_bonds_between_the_two": ["Zr–Al 2.77 Å, order 0.17", "Zr–C 2.59 Å, order 0.39"], "charge_on_the_first_reactants_atoms_e": -0.13}, {"what": "the products' complex", "enthalpy_over_the_free_reactants_at_298_K_kJ_mol": {"ωB97M-V": -80.2, "PW6B95-D3(BJ)": -78.2, "PBE0-D3(BJ)": -77.7, "r²SCAN-D4": -74.5, "range": "5.7 kJ/mol, 7% of their mean size", "signs": "agree"}, "entropy_at_298_K_J_mol_K": -147.3, "parting": ["Zr–Cl 2.58 Å, order 0.57", "Al–C 4.29 Å, order 0.00"], "forming": ["Zr–C 2.16 Å, order 1.18", "Al–Cl 2.29 Å, order 0.60"], "other_bonds_between_the_two": ["Cl–Al 2.30 Å, order 0.58"], "charge_on_the_first_reactants_atoms_e": 0.02}]}], "rates": {"caution": "Some of these results are doubtful; see the notes after them.", "no_saddle": "The methods enter only by the reaction's free energy, so their agreement says nothing of the rate's error.", "°C": [100, 200, 300, 400], "log10_rate_constant_cm3_per_molecule_and_s": {"ωB97M-V": [-10.0, -9.8, -9.6, -9.5], "PW6B95-D3(BJ)": [-10.4, -10.0, -9.8, -9.6], "PBE0-D3(BJ)": [-10.3, -9.9, -9.7, -9.6], "r²SCAN-D4": [-10.4, -10.0, -9.8, -9.6], "CCSD(T)": [-10.3, -10.0, -9.7, -9.6], "range": [0.4, 0.2, 0.2, 0.1]}, "ωB97M-V_log10_chance_per_collision": [-0.5, -0.3, -0.2, -0.1], "ωB97M-V_limited_at_300_°C_by": "the reactants' meeting, so this is only a ceiling, and the need to line up can make the real rate far lower", "notes_on_the_results": {"caution": ["The other search's path has a saddle, whose enthalpy in ωB97M-V is -14 kJ/mol over the free reactants, and gives a log10 rate constant of -13.5 at 300 °C. The path here may go through as narrow a pass, whose entropy its ceiling leaves out, so the real rate may be as low as that."]}}, "doubts": ["Some of these results are doubtful; see the notes after them."], "notes_on_the_results": {"doubts": ["The other search's path has a saddle, whose enthalpy in ωB97M-V is -14 kJ/mol over the free reactants, and gives a log10 rate constant of -13.5 at 300 °C. The path here may go through as narrow a pass, whose entropy its ceiling leaves out, so the real rate may be as low as that."]}, "run_times": ["search over shapes, conformers and spins, with the learned potential OrbMol-v2, 4 runs (5 to 13 atoms): 13 to 28 s each on 4 vCPUs (AMD EPYC, Intel Xeon).", "ωB97X-D3(BJ) relaxations and vibrations, and single points in four functionals, in PySCF, 2 runs (5 to 8 atoms): 164 to 178 s each on 8 vCPUs (AMD EPYC).", "ωB97X-D3(BJ) relaxations and vibrations, and single points in four functionals, in PySCF, 2 runs (10 to 13 atoms): 141 to 320 s each on 4 vCPUs (AMD EPYC).", "search for a reaction's path, with the learned potential OrbMol-v2, 2 runs (18 atoms): 464 to 553 s each on 16 vCPUs (AMD EPYC).", "ωB97X-D3(BJ) saddle search and vibrations, and single points in four functionals, in PySCF (18 atoms): 1,276 s on 16 vCPUs (AMD EPYC).", "ωB97X-D3(BJ) relaxation of a complex, its vibrations, and single points in four functionals, in PySCF, 4 runs (18 atoms): 953 to 1,436 s each on 16 vCPUs (AMD EPYC).", "CCSD(T) in a triple-zeta basis, and MP2 in that and a quadruple-zeta one, in PySCF (18 atoms): 7,547 s on 32 vCPUs (AMD EPYC).", "ωB97X-D3(BJ) single points along a path, in PySCF (18 atoms): 543 s on 16 vCPUs (AMD EPYC).", "CCSD(T) in a triple-zeta basis, and MP2 in that and a quadruple-zeta one, in PySCF, 4 runs (5 to 13 atoms): 167 to 583 s each on 8 vCPUs (AMD EPYC)."]}